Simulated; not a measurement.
{"formula": "Zr4Mn3Rh", "space_group": "Pmmm", "property": "magnetic ordering temperature, exchange couplings and magnons", "method": {"name": "r²SCAN linear response, with a classical Monte Carlo", "program": "The DFT code and UppASD 6.0.2"}, "notes": ["The spins are turned slightly, with all the electrons free to relax, and the energy is mapped on E = −Σ J e·e over pairs of unit vectors, so a positive J favours parallel spins.", "The Curie–Weiss temperature is much rougher than an ordering temperature, and can have the wrong sign where couplings compete.", "A coupling's neighbours are the number of such pairs that an atom of its first site has, on average.", "An element's sites are numbered as they come in the structure.", "The remaining notes are on the crystal's structure and ground state.", "r²SCAN can give a metal moments that are too large, or that the real one lacks, and can choose the wrong order.", "r²SCAN's large moments on Mn made several metals' volumes over 5% too large in our tests."], "structure": {"cell": {"a": 3.259, "b": 4.701, "c": 9.527}, "sites": [["Zr", "1a", 0, 0, 0], ["Zr", "1c", 0, 0, 0.5], ["Zr", "2r", 0, 0.5, 0.2538], ["Mn", "1f", 0.5, 0.5, 0], ["Mn", "2s", 0.5, 0, 0.2474], ["Rh", "1h", 0.5, 0.5, 0.5]], "relaxed_in": "r²SCAN", "starting_structure": "a guess, made by putting other elements into a known structure and scaling its cell"}, "values": {"curie_temperature_K": 816, "mean_field_temperature_K": 1190, "curie_weiss_temperature_K": 1170, "model_keeps_the_order": true, "magnon_bandwidth_meV": null, "mean_spins_with_what_they_induce_μB": {"Mn1": 2.25, "Mn2": 2.35}, "chief_couplings": [{"pair": "Mn1–Mn1", "distance_Å": 3.26, "neighbours": 2, "J_meV": 53.4}, {"pair": "Mn2–Mn2", "distance_Å": 3.26, "neighbours": 2, "J_meV": 56.7}, {"pair": "Mn2–Mn2", "distance_Å": 5.72, "neighbours": 2, "J_meV": -12.9}, {"pair": "Mn2–Mn2", "distance_Å": 5.72, "neighbours": 4, "J_meV": -7.6}, {"pair": "Mn2–Mn2", "distance_Å": 6.52, "neighbours": 2, "J_meV": 16.4}, {"pair": "Mn2–Mn2", "distance_Å": 6.66, "neighbours": 2, "J_meV": 13.2}, {"pair": "Mn2–Mn2", "distance_Å": 6.73, "neighbours": 2, "J_meV": 16.3}, {"pair": "Mn1–Mn2", "distance_Å": 3.33, "neighbours": 4, "J_meV": 56.8}]}, "ground_state": {"method": "r²SCAN", "program": "dft", "energy_above_hull_meV_per_atom": 115, "magnetic_order": "ferrimagnetic"}, "notes_on_the_results": {"notes": ["In this calculation it is a metal. The moments on Zr1 (0.79 μB), Zr2 (0.49 μB), Zr3 (0.72 μB) and Rh (0.13 μB) count as induced, and not as spins. Induced moments are by Hirshfeld's partitioning.", "All of one atom's couplings add up to: Mn1 +348, Mn2 +283 meV. The model fades them out between 12 and 24 Å, and each sum is of the faded ones, though the chief couplings are given whole.", "Cooled in UppASD, the model ends in a spiral or canted state, 0.25 meV per spin below this order. That gain is only 0.2% of the cooled state's energy. In that state the Mn1–Mn2 pairs at 3.33 Å that are parallel in this order have a mean cosine of +0.92, and the Mn2–Mn2 pairs at 5.72 Å that are parallel in this order have a mean cosine of +0.71. That is so near to this order that it counts as the same. But the DFT code, with all the couplings that its k-mesh gives and none faded out, warned that the order is unstable. So it is doubtful that the order holds, though the model keeps it.", "Since this order isn't stable in the model, it has no magnons.", "The response is on a k-mesh of 648 points, with a smearing of 0.1 eV.", "A metal's distant couplings converge slowly. In our test on 142 metals of up to 16 atoms, by the force theorem, a k-mesh 1.5 times as fine, with the couplings faded out by 36 Å, changed the mean-field temperature by a median 1%. It changed those stiffnesses and magnon speeds that we would give as values by a median 3%, and one in ten by over 14%, and it reversed the order's stability against small turns in 9 of the metals."]}, "run_times": {"this_property": ["r²SCAN single point (8 atoms, 96 k-points, spin-polarised, light settings): 14 s on 4 vCPUs (Intel Xeon).", "r²SCAN single point with exchange couplings (8 atoms, 648 k-points, spin-polarised): 5.2 min on 16 vCPUs (Intel Xeon).", "UppASD, classical Heisenberg Monte Carlo temperature scan with the model's ground state (3 spins and 1,806 couplings per cell, supercells of some thousands of spins): 7.8 min on 4 vCPUs (AMD EPYC).", "Together these used 1.9 vCPU-hours."]}}